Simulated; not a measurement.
{"formula": "Cs2RbGdF6", "space_group": "P2_1/c", "property": "magnetic ordering temperature, exchange couplings and magnons", "method": {"name": "r²SCAN fit to collinear orders' energies, with a classical Monte Carlo", "program": "The DFT code and UppASD 6.0.2", "known_error": "Our tests had too few crystals with such spins to give its error."}, "notes": ["These values belong to the calculated collinear order, which may well not be the real one, and another order would have others.", "The couplings are from the energies of collinear orders, with the relaxed crystal held. 13 runs were made, in cells of up to 40 atoms. The k-meshes have 12 to 24 points.", "The remaining notes are on the crystal's structure and ground state.", "The gap of a halide in r²SCAN is typically 25 to 35% too narrow, by our tests.", "r²SCAN can choose the wrong magnetic order, or give one to a crystal that really has none."], "caution": "The crystal's structure or ground state is in some doubt; see the notes after the results.", "structure": {"cell": {"a": 6.833, "b": 6.906, "c": 11.824, "beta": 125.2}, "sites": [["Cs", "4e", 0.2583, 0.0336, 0.7495], ["Rb", "2a", 0, 0, 0], ["Gd", "2d", 0.5, 0, 0.5], ["F", "4e", 0.2009, 0.0282, 0.2777], ["F", "4e", 0.2791, 0.6895, 0.0365], ["F", "4e", 0.3605, 0.2433, 0.0461]], "relaxed_in": "r²SCAN", "starting_structure": "a guess, made by putting other elements into another crystal's structure, and relaxing or resizing it with learned potentials"}, "values": {"curie_temperature_K": null}, "ground_state": {"method": "r²SCAN", "program": "dft", "energy_above_hull_meV_per_atom": 0, "magnetic_order": "ferromagnetic", "kind_of_order_is_decided_in_this_method": false}, "notes_on_the_results": {"notes": ["They are fitted to E = −Σ J e·e over pairs of unit vectors, so a positive J favours parallel spins. There are 4 couplings, out to 6.9 Å, which take in those of longer bonds. The fit misses the energies by 0.00 meV per spin, where those energies span 0.00 meV per spin. The spins are Gd 7.0 μB, by the orders' net moments.", "No coupling reaches 0.01 meV, so its spins are as good as free, and there are no values.", "The remaining notes are on the crystal's structure and ground state.", "Learned potentials relaxed some other structures of this formula and put them higher, and DFT didn't calculate them, so one may still be lower.", "The magnetic order is undecided, since the lowest states are too close to rank with confidence."]}, "run_times": {"this_property": ["r²SCAN single point, 12 runs (spin-polarised): from 13 s to 32 s (both of those: 40 atoms, 12 k-points) on 16 vCPUs (Intel Xeon), summing to 4.0 min.", "r²SCAN single point (20 atoms, 24 k-points, spin-polarised): 49 s on 4 vCPUs (Intel Xeon).", "Together these used 68 vCPU-minutes."]}}